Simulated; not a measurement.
{"formula": "Sc3IrPd2", "space_group": "P4/mmm", "property": "orbital make-up of the electronic states", "method": {"name": "r²SCAN, with Löwdin's projections of the states", "program": "our DFT code", "known_error": "In our tests on 61 crystals, our DFT code and VASP agreed within 0.05 eV on a centre and 1 point on a share nine times in ten, but another choice of orbitals often changes a share by 10 to 60% of itself, and typically moves a centre by 0.1 eV, or by 0.3 for an early metal's d and 0.7 for a metal's p."}, "notes": ["Our DFT code projects the states on free atoms' orbitals, made orthogonal by Löwdin's method, and our own script averages over energy, so counts and shares are approximate.", "A shell's centre is the mean energy of the middle 80% of its filled states, over all its element's atoms, and its marks are the means around their 10% and 90% points. Its count includes its share of the bonds, so a formally empty shell has one too.", "Energies are from the Fermi level, and states are counted down to −12 eV, or −17 for Sc 3d. A shell may have gaps between its marks, so its centre is a mean and needn't be a level. Weight in a distant band can pull a mark far out, and the centre too.", "Densities of states are of both spins, and are converged to about 5%, except beside narrow peaks and in dips. Those at the Fermi level are averaged over about 0.1 eV, so beside a steep edge they take in its tail.", "The rest of the states lies in shells that aren't named, such as most elements' outer s, or in no orbital, as between the atoms. Most metals' empty p shells aren't projected on, so their neighbours' counts and shares take in part of that weight.", "The d shell of Sc is wide enough to take in part of the neighbours' states, so its weight in the filled states and at the Fermi level can be too high.", "These states are calculated without spin–orbit coupling, which would split Ir 5d."], "values": {"filled_shells": {"Sc 3d": {"electrons_per_atom": 1.8, "centre_eV": -2.78, "lower_mark_eV": -4.7, "upper_mark_eV": -0.4}, "Ir 5d": {"electrons_per_atom": 8.1, "centre_eV": -3.3, "lower_mark_eV": -4.6, "upper_mark_eV": -2.1}, "Pd 4d": {"electrons_per_atom": 9.3, "centre_eV": -3.72, "lower_mark_eV": -4.6, "upper_mark_eV": -2.5}}, "states_at_the_fermi_level_per_eV_per_atom": 0.52, "mean_states_per_eV_per_atom_in_ranges_from_the_fermi_level": {"−1.5 to 0 eV": 0.4, "−0.3 to 0 eV": 0.46, "0 to 0.3 eV": 0.68, "0 to 1.5 eV": 1.03}, "shares_at_the_fermi_level_percent": {"Sc 3d": 47, "Pd 4d": 12, "Ir 5d": 12, "the rest": 29}, "states_at_the_fermi_level_per_eV_per_atom_of_its_element": {"Sc 3d": 0.5, "Ir 5d": 0.37, "Pd 4d": 0.19}}, "structure": {"cell": {"a": 3.209, "c": 10.141}, "sites": [["Sc", "1a", 0, 0, 0], ["Sc", "2g", 0, 0, 0.3389], ["Ir", "1d", 0.5, 0.5, 0.5], ["Pd", "2h", 0.5, 0.5, 0.1678]], "relaxed_in": "r²SCAN", "starting_structure": "a guess, made by putting other elements into another crystal's structure, and relaxing or resizing it with learned potentials"}, "ground_state": {"method": "r²SCAN", "program": "our DFT code", "energy_above_hull_meV_per_atom": 13, "magnetic_order": "none"}, "notes_on_the_results": {"notes": ["Within 1.5 eV of the Fermi level the density of states, per eV and atom and averaged over about 0.1 eV, is highest (1.42) at +1.45 eV. Within 1.5 eV of the Fermi level it is lowest (0.33) at −0.85 eV."]}, "run_times": {"this_property": ["Our DFT code, r²SCAN single point with density of states (6 atoms, 484 k-points, 2,800-point k-mesh for the density of states): 32 s on 4 vCPUs (AMD EPYC)."]}}